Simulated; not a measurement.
{"series": "The wires of MoSi2 (C11b) along [100]", "what_changes": "the diameter, and with it the cross-section's shape and any surplus element", "about": "These values are gathered from the members' own records, and the series may have further members that aren't given here. A pair of members is compared in the methods that have both. The methods disagree on it if two put it in opposite orders, each by more than any stated margin, and it's otherwise too close to tell if one is within that margin. Signs are counted likewise. A percentage is null where the mean size is within the margin. Agreement between methods doesn't show that they're right.", "quantities": [{"quantity": "the ballistic conductance per area along [100], in 1/(fΩ m²)", "methods_and_checks": [{"for": ["0.46 nm, of Mo2Si2", "0.56 nm, of Mo2Si4", "0.80 nm, of Mo4Si8", "1.06 nm, of Mo7Si14", "1.26 nm, of Mo10Si20", "1.65 nm, of Mo17Si34"], "about": "Plane-wave DFT in VASP, for perfect, free-standing cuts through the crystal, relaxed in r²SCAN in their shortest repeat, and scaled to each other method's lattice. PBEsol+SOC has spin–orbit coupling. Sizes are nominal. The ballistic conductance counts the open channels at 300 K, and isn't a resistivity. It hasn't been checked against measurements."}, {"for": ["2.04 nm, of Mo26Si52"], "about": "Plane-wave DFT in VASP, for perfect, free-standing cuts through the crystal, relaxed in r²SCAN in their shortest repeat, and scaled to each other method's lattice. Sizes are nominal. The ballistic conductance counts the open channels at 300 K, and isn't a resistivity. It hasn't been checked against measurements."}], "members": [{"member": "0.46 nm, of Mo2Si2", "note": "It has moments in r²SCAN, unlike the bulk in these runs. r²SCAN tends to overestimate a metal's moments, so they may be too large or spurious. The methods differ by over half on the largest moment, which is part of their spread. In r²SCAN two starts ended in different states of the spins, and this is the lowest that we found.", "r²SCAN": 0.825, "PBEsol": 1.4, "RPBE": 1.37, "PBEsol+SOC": 1.41}, {"member": "0.56 nm, of Mo2Si4", "note": "An atom moved by 0.6 Å from the ideal cut, so this has partly rebuilt itself, and may no longer have the named faces or the crystal's packing. In r²SCAN and RPBE it has a gap, so only thermal carriers conduct, and their number is very unsure, as these functionals usually underestimate gaps. The work function is then counted from within that gap. In PBEsol and PBEsol+SOC the conductance changes by over half within 0.1 eV of the chemical potential, so a small error in the levels would move it much.", "r²SCAN": 0.187, "PBEsol": 0.39, "RPBE": 0.326, "PBEsol+SOC": 0.382}, {"member": "0.80 nm, of Mo4Si8", "note": "In r²SCAN two starts ended in different states of the spins. ", "r²SCAN": 0.488, "PBEsol": 0.517, "RPBE": 0.547, "PBEsol+SOC": 0.519}, {"member": "1.06 nm, of Mo7Si14", "note": "It has moments in r²SCAN, unlike the bulk in these runs. r²SCAN tends to overestimate a metal's moments, so they may be too large or spurious. The methods differ by over half on the largest moment, which is part of their spread. Its moments gain only 11 meV, on few k-points, and weren't checked on denser ones, which removed some such gains in other wires.", "r²SCAN": 0.374, "PBEsol": 0.526, "RPBE": 0.491, "PBEsol+SOC": 0.495}, {"member": "1.26 nm, of Mo10Si20", "r²SCAN": 0.329, "PBEsol": 0.33, "RPBE": 0.328, "PBEsol+SOC": 0.327}, {"member": "1.65 nm, of Mo17Si34", "note": "It has moments in r²SCAN, unlike the bulk in these runs. r²SCAN tends to overestimate a metal's moments, so they may be too large or spurious. The methods differ by over half on the largest moment, which is part of their spread. Its moments gain only 13 meV, on few k-points, and weren't checked on denser ones, which removed some such gains in other wires.", "r²SCAN": 0.236, "PBEsol": 0.326, "RPBE": 0.325, "PBEsol+SOC": 0.326}, {"member": "2.04 nm, of Mo26Si52", "note": "It has moments in r²SCAN, unlike the bulk in these runs. r²SCAN tends to overestimate a metal's moments, so they may be too large or spurious. The methods differ by over half on the largest moment, which is part of their spread. Its moments gain only 20 meV, on few k-points, and weren't checked on denser ones, which removed some such gains in other wires.", "r²SCAN": 0.229, "PBEsol": 0.336, "RPBE": 0.314}], "agreement": {"margin": 0.003, "all methods": {"on_each_member's_sign": {"agree": 7, "disagree": 0}, "on_each_pair's_order": {"agree": 14, "disagree": 6, "too_close_to_tell": 1}}, "PBEsol against r²SCAN": {"on_each_member's_sign": {"agree": 7, "disagree": 0}, "on_each_pair's_order": {"agree": 15, "disagree": 6}, "mean_difference": 0.165, "mean_absolute_difference_as_percent_of_the_mean_size": 43.4, "mean_absolute_difference_in_changes_between_members_as_percent_of_their_mean_size": 83.0}, "RPBE against r²SCAN": {"on_each_member's_sign": {"agree": 7, "disagree": 0}, "on_each_pair's_order": {"agree": 17, "disagree": 1, "too_close_to_tell": 3}, "mean_difference": 0.148, "mean_absolute_difference_as_percent_of_the_mean_size": 38.8, "mean_absolute_difference_in_changes_between_members_as_percent_of_their_mean_size": 71.2}, "PBEsol+SOC against r²SCAN": {"on_each_member's_sign": {"agree": 6, "disagree": 0}, "on_each_pair's_order": {"agree": 12, "disagree": 2, "too_close_to_tell": 1}, "mean_difference": 0.17, "mean_absolute_difference_as_percent_of_the_mean_size": 42.0, "mean_absolute_difference_in_changes_between_members_as_percent_of_their_mean_size": 86.6}}}, {"quantity": "the excess energy over the bulk and any surplus element, for the nominal surface, in J/m²", "methods_and_checks": [{"for": ["0.46 nm, of Mo2Si2", "0.56 nm, of Mo2Si4", "0.80 nm, of Mo4Si8", "1.06 nm, of Mo7Si14", "1.26 nm, of Mo10Si20", "1.65 nm, of Mo17Si34"], "about": "Plane-wave DFT in VASP, for perfect, free-standing cuts through the crystal, relaxed in r²SCAN in their shortest repeat, and scaled to each other method's lattice. PBEsol+SOC has spin–orbit coupling. Sizes are nominal. The ballistic conductance counts the open channels at 300 K, and isn't a resistivity. It hasn't been checked against measurements."}, {"for": ["2.04 nm, of Mo26Si52"], "about": "Plane-wave DFT in VASP, for perfect, free-standing cuts through the crystal, relaxed in r²SCAN in their shortest repeat, and scaled to each other method's lattice. Sizes are nominal. The ballistic conductance counts the open channels at 300 K, and isn't a resistivity. It hasn't been checked against measurements."}], "members": [{"member": "0.46 nm, of Mo2Si2", "note": "It has moments in r²SCAN, unlike the bulk in these runs. r²SCAN tends to overestimate a metal's moments, so they may be too large or spurious. The methods differ by over half on the largest moment, which is part of their spread. In r²SCAN two starts ended in different states of the spins, and this is the lowest that we found.", "r²SCAN": 2.52, "PBEsol": 2.69, "RPBE": 2.13}, {"member": "0.56 nm, of Mo2Si4", "note": "An atom moved by 0.6 Å from the ideal cut, so this has partly rebuilt itself, and may no longer have the named faces or the crystal's packing. In r²SCAN and RPBE it has a gap, so only thermal carriers conduct, and their number is very unsure, as these functionals usually underestimate gaps. The work function is then counted from within that gap. In PBEsol and PBEsol+SOC the conductance changes by over half within 0.1 eV of the chemical potential, so a small error in the levels would move it much.", "r²SCAN": 2.56, "PBEsol": 2.72, "RPBE": 2.18}, {"member": "0.80 nm, of Mo4Si8", "note": "In r²SCAN two starts ended in different states of the spins. ", "r²SCAN": 2.66, "PBEsol": 2.85, "RPBE": 2.31}, {"member": "1.06 nm, of Mo7Si14", "note": "It has moments in r²SCAN, unlike the bulk in these runs. r²SCAN tends to overestimate a metal's moments, so they may be too large or spurious. The methods differ by over half on the largest moment, which is part of their spread. Its moments gain only 11 meV, on few k-points, and weren't checked on denser ones, which removed some such gains in other wires.", "r²SCAN": 2.51, "PBEsol": 2.69, "RPBE": 2.18}, {"member": "1.26 nm, of Mo10Si20", "r²SCAN": 2.47, "PBEsol": 2.65, "RPBE": 2.15}, {"member": "1.65 nm, of Mo17Si34", "note": "It has moments in r²SCAN, unlike the bulk in these runs. r²SCAN tends to overestimate a metal's moments, so they may be too large or spurious. The methods differ by over half on the largest moment, which is part of their spread. Its moments gain only 13 meV, on few k-points, and weren't checked on denser ones, which removed some such gains in other wires.", "r²SCAN": 2.59, "PBEsol": 2.76, "RPBE": 2.25}, {"member": "2.04 nm, of Mo26Si52", "note": "It has moments in r²SCAN, unlike the bulk in these runs. r²SCAN tends to overestimate a metal's moments, so they may be too large or spurious. The methods differ by over half on the largest moment, which is part of their spread. Its moments gain only 20 meV, on few k-points, and weren't checked on denser ones, which removed some such gains in other wires.", "r²SCAN": 2.65, "PBEsol": 2.82, "RPBE": 2.31}], "agreement": {"margin": 0.03, "all methods": {"on_each_member's_sign": {"agree": 7, "disagree": 0}, "on_each_pair's_order": {"agree": 13, "disagree": 0, "too_close_to_tell": 8}}, "PBEsol against r²SCAN": {"on_each_member's_sign": {"agree": 7, "disagree": 0}, "on_each_pair's_order": {"agree": 16, "disagree": 0, "too_close_to_tell": 5}, "mean_difference": 0.174, "mean_absolute_difference_as_percent_of_the_mean_size": 6.8, "mean_absolute_difference_in_changes_between_members_as_percent_of_their_mean_size": 13.0}, "RPBE against r²SCAN": {"on_each_member's_sign": {"agree": 7, "disagree": 0}, "on_each_pair's_order": {"agree": 14, "disagree": 0, "too_close_to_tell": 7}, "mean_difference": -0.35, "mean_absolute_difference_as_percent_of_the_mean_size": 13.6, "mean_absolute_difference_in_changes_between_members_as_percent_of_their_mean_size": 34.8}}}]}